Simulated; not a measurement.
{"material": "Pnnm PtGe₂(010) on Fdd2 Ba₃P₄(010)", "family": "metals on semiconductors and insulators", "design": {"substrate": "Ba3P4", "film": "PtGe2", "fit": 1}, "method": "One abrupt interface between two stoichiometric slabs in vacuum, at 0 K, with the film strained to the substrate. Indices are on the axes of each space group's standard setting. Each crystal was relaxed beforehand in r²SCAN+rVV10 in VASP. The learned potential PET-MAD ranked its faces and endings, and with D3 chose the arrangement, and but for magnetic metals and some other magnets set the film's thinning and inner displacements and each slab's far face, which DFT holds as they are. r²SCAN+rVV10 in our DFT code (PAW, 480 eV, dipole correction) relaxed up to 6 Å on each side of the interface, and the same atoms of each slab alone, for up to three pairs of endings. The values are those of the pair with the highest work of separation less the cost of its two cuts, which is the potential's less what the bare slabs gain in DFT. Band edges are those of the unstrained bulk crystals in HSE06, plus any spin–orbit shift from r²SCAN in VASP, lined up by the atoms' potentials in each slab's middle, and followed to the interface along any field there.", "check_against_measurements": {"summary": "The barriers were compared with published measurements on 249 pairs, whatever face was measured and with a pair's two barriers related by its measured gap, and were 0.45 eV off for electrons and 0.53 for holes (root mean square), with the largest misses on wide gaps. Their differences between two substrates under one metal beat predicting none, though for electrons only narrowly without the gaps of over 5 eV, but those between two metals on one substrate didn't: they were 0.44 eV off against 0.38, though 70% of those measured at 0.2 eV or more had the right sign. The works were compared with those of 62 pairs, mostly from liquid drops on ceramics or glass and then raised by 28% (the median by which the solid metals' calculated surface energies exceed their liquids' measured surface tensions), and were 0.76 J/m² too high on average, most of all on nitrides, SiC and diamond, and their differences were worse than predicting none (1.04 against 0.54 J/m²). The dipole is unchecked. Where two metals' barriers were calculated to differ by 0.65 eV or more, the measured difference was typically a third of that, so a ranking of metals is the calculation's, and may not hold in real contacts. The 25 electron barriers that were calculated at 0.6 eV or less, with 1.5 eV or more for holes, were 0.5 eV too low on average. About a fifth of the library was added after this comparison: most of its magnets, ordered alloys and semimetals, every crystal of over 24 atoms, and those with Pr, Nd or a noble gas. Eleven electron barriers with those metals, seven of them Cr's, were then 0.77 eV off, or 0.43 without Cr on BN, which was 2.2 eV too low. Three more were stopped unfinished.", "properties": {"electron barrier": {"bar": "missed, with an error in a change of substrate of 0.63 eV, against a bar of 0.40 and 1.31 for predicting no change", "least_change_taken_as_resolved": "0.65 eV"}, "hole barrier": {"bar": "missed, with an error in a change of substrate of 0.80 eV, against a bar of 0.40 and 1.71 for predicting no change", "least_change_taken_as_resolved": "0.8 eV"}}, "failed": {"a barrier's change between two metals on one substrate": "an error of 0.44 eV, against a bar of 0.40 and 0.38 for predicting no change", "work of separation": "an error in a change of 1.04 J/m², against a bar of 0.45 and 0.54 for predicting no change"}}, "known_limit": "Against measurements of liquid metals on crystals with a gap, this method's works of separation did worse than predicting no change. They are those of ideal, clean faces, and can be many times the measured ones, above all on diamond, SiC and nitrides. Our DFT code often warns that a k-mesh, which is shifted off Γ, lacks the crystal's symmetry. For 107 bulk crystals with that warning, the HSE06 gaps were within 0.1 eV of VASP's. Its effect on the slabs is untested.", "warnings": ["Nothing tests how far the two crystals would react in time, or whether this interface could be grown. Other faces, endings or oxygen contents can give very different values."], "substrate": {"formula": "Ba3P4", "space_group": "Fdd2", "lattice_lengths_A": [14.824, 18.217, 6.184], "face": "(010)", "cells_in_the_ending": 1, "outer_planes_before_relaxing": "BaP, BaP₂ at 1.5 Å, BaP at 2.9 Å", "on_the_relaxed_bare_face": "each element's outermost atom lies at a depth of 0.0 Å for Ba and 0.1 Å for P", "hse06_gap_eV": 1.07, "r2scan_rvv10_gap_without_spin_orbit_coupling_eV": 0.64, "spin_orbit_coupling_included": true, "bare_ionisation_energy_eV": 3.36, "bare_electron_affinity_eV": 2.29}, "film": {"formula": "PtGe2", "space_group": "Pnnm", "lattice_lengths_A": [5.759, 6.216, 2.939], "face": "(010)", "cells_in_the_ending": 1, "outer_planes_before_relaxing": "Ge, Pt at 0.8 Å, Ge at 1.6 Å", "on_the_relaxed_bare_face": "each element's outermost atom lies at a depth of 0.0 Å for Ge and 1.0 Å for Pt", "note": "The lattice lengths are the unstrained crystal's, and the bare levels the strained film's.", "bare_work_function_eV": 4.64}, "fit": "8 cells of PtGe₂(010) on 3 of Ba₃P₄(010), with [001] along [103], in 137.5 Å² and 201 atoms; the film is strained by +2.3% and −0.7% in the plane and −0.4% along its normal", "values": {"electron_barrier_eV": 0.43, "hole_barrier_eV": 0.64, "work_of_separation_J_per_m2": 1.07, "shortest_distance_across_A": 2.32, "interface_dipole_eV": 1.92}, "standard_errors": {}, "definitions": {"electron_barrier_eV": "The substrate's conduction edge less the Fermi level.", "hole_barrier_eV": "The Fermi level less the substrate's valence edge.", "work_of_separation_J_per_m2": "The energy to part the interface into two relaxed slabs, with the film still strained.", "shortest_distance_across_A": "The shortest distance between an atom of the substrate and one of the film.", "interface_dipole_eV": "How far joining raises the film's levels against the substrate's, from where a common vacuum level puts them."}, "search": ["the learned potential PET-MAD, with D3's dispersion, relaxed 32 placings, and has a work of separation of 1.09 J/m² for this one", "Ba₃P₄ ends, before relaxing and in one cell of its face, in BaP, BaP₂ at 1.5 Å, BaP at 2.9 Å", "PtGe₂ ends, before relaxing and in one cell of its face, in Ge, Pt at 0.8 Å, Ge at 1.6 Å"], "other_endings": [], "bonding": "shortest distance across 2.32 Å (Ge–P, the film's atom first); contacts within 1.17 times their covalent radii and 0.7 Å of both atoms' shortest: Ge–P 1.5 per nm² at 2.32–2.35 Å, Pt–P 0.7 per nm² at 2.49 Å, Pt–Ba 2.9 per nm² at 3.12–3.69 Å, Ge–Ba 7.3 per nm² at 3.13–3.78 Å", "structure": {"cell_A": [[-9.276, -7.412, 0.0], [9.276, -7.412, 0.0], [0.0, 0.0, 48.0]], "symbols": "Ba P P Ba P P Ba Ba P P Ba P P Ba Ba P P Ba P P Ba Ba P P Ba P P Ba Ba P P Ba P P Ba Ba P P Ba P P Ba Ba P P Ba P P Ba Ba P P Ba P P Ba Ba P P Ba P P Ba Ba P P Ba P P Ba Ba P P Ba P P Ba Ba P P Ba P P Ba Ba P P Ba P P Ba Ba P P Ba P P Ba Ba P P Ba P P Ba Ge Pt Ge Ge Pt Ge Ge Pt Ge Ge Pt Ge Ge Pt Ge Ge Pt Ge Ge Pt Ge Ge Pt Ge Ge Pt Ge Ge Pt Ge Ge Pt Ge Ge Pt Ge Ge Pt Ge Ge Pt Ge Ge Pt Ge Ge Pt Ge Ge Pt Ge Ge Pt Ge Ge Pt Ge Ge Pt Ge Ge Pt Ge Ge Pt Ge Ge Pt Ge Ge Pt Ge Ge Pt Ge Ge Pt Ge Ge Pt Ge Ge Pt Ge Ge Pt Ge Ge Pt Ge Ge Pt Ge Ge Pt Ge", "substrate_atoms": 105, "positions_from_the_learned_potential_A": [[-1.34, -3.53, 7.13], [4.83, -9.76, 7.2], [6.15, -8.58, 8.53], [-3.05, -7.55, 8.76], [-0.02, -6.28, 8.48], [-1.38, -5.12, 9.87], [-4.51, -3.84, 10.08], [6.24, -7.48, 11.63], [0.14, -1.45, 11.73], [4.6, -9.96, 13.08], [-1.54, -3.71, 13.14], [1.51, -4.86, 13.19], [0.13, -5.98, 14.53], [-3.04, -7.33, 14.62], [4.69, -11.04, 16.22], [-1.42, -2.27, 16.3], [-0.04, -1.15, 17.64], [0.0, -7.41, 17.69], [-3.13, -6.26, 17.75], [1.68, -5.14, 19.09], [-1.49, -3.78, 19.17], [3.15, -7.49, 20.77], [6.31, -8.85, 20.85], [-1.58, -2.55, 22.19], [-4.63, -3.71, 22.25], [-1.58, -4.86, 22.3], [-2.95, -5.96, 23.66], [0.06, -7.32, 23.68], [-1.34, -3.49, 25.21], [4.83, -9.74, 25.36], [6.24, -8.65, 26.72], [-3.09, -7.27, 26.86], [0.02, -6.28, 26.74], [-1.27, -4.9, 27.91], [-4.47, -3.83, 28.28], [-4.43, -10.94, 7.13], [1.73, -2.34, 7.2], [-6.22, -8.58, 8.53], [3.13, -7.55, 8.76], [6.16, -6.28, 8.48], [4.8, -5.12, 9.87], [1.67, -3.84, 10.08], [-6.13, -7.48, 11.63], [-2.96, -8.86, 11.73], [1.51, -2.55, 13.08], [-4.63, -11.12, 13.14], [-1.58, -12.27, 13.19], [6.31, -5.98, 14.53], [3.15, -7.33, 14.62], [1.6, -3.63, 16.22], [-4.51, -9.68, 16.3], [-3.13, -8.57, 17.64], [6.19, -7.41, 17.69], [3.05, -6.26, 17.75], [-1.42, -12.55, 19.09], [4.69, -3.78, 19.17], [0.05, -0.08, 20.77], [-6.05, -8.85, 20.85], [-4.68, -9.96, 22.19], [1.55, -3.71, 22.25], [4.6, -4.86, 22.3], [3.23, -5.93, 23.69], [6.3, -7.34, 23.69], [-4.51, -11.01, 25.36], [1.75, -2.24, 25.89], [-6.19, -8.57, 27.27], [3.19, -7.53, 26.75], [6.39, -6.4, 26.64], [5.21, -5.32, 28.11], [2.01, -4.38, 28.31], [1.75, -10.94, 7.13], [-1.36, -9.76, 7.2], [-0.04, -8.58, 8.53], [0.04, -0.14, 8.76], [-6.21, -6.28, 8.48], [1.71, -12.54, 9.87], [-1.42, -11.25, 10.08], [0.05, -7.48, 11.63], [3.23, -8.86, 11.73], [-1.58, -9.96, 13.08], [1.55, -11.12, 13.14], [-4.68, -4.86, 13.19], [-6.05, -5.98, 14.53], [0.05, -14.75, 14.62], [-1.49, -11.04, 16.22], [1.68, -9.68, 16.3], [3.05, -8.57, 17.64], [-6.18, -7.41, 17.69], [-0.04, -13.67, 17.75], [-4.51, -5.14, 19.09], [1.6, -11.2, 19.17], [-3.04, -7.49, 20.77], [0.13, -8.85, 20.85], [1.51, -9.96, 22.19], [-1.54, -11.12, 22.25], [1.51, -12.27, 22.3], [0.13, -13.37, 23.63], [-6.22, -7.35, 23.89], [1.52, -11.09, 25.37], [-1.49, -9.6, 25.4], [-0.05, -8.5, 26.7], [-0.08, -0.32, 27.94], [-6.3, -6.31, 27.08], [1.71, -12.45, 28.3], [-1.28, -10.88, 28.41], [4.49, -11.14, 40.87], [-4.79, -6.11, 40.11], [-2.46, -6.69, 39.42], [-5.31, -5.34, 37.83], [-1.86, -7.52, 37.1], [-4.17, -6.96, 36.3], [4.51, -11.12, 34.81], [-4.75, -6.13, 33.99], [-2.41, -6.79, 33.24], [-5.25, -5.33, 31.66], [-1.92, -7.65, 30.93], [-4.19, -6.93, 30.0], [1.01, -6.51, 40.87], [1.01, -8.88, 40.11], [3.34, -9.47, 39.42], [0.48, -8.12, 37.83], [3.94, -10.3, 37.1], [1.62, -9.74, 36.3], [1.04, -6.56, 34.85], [1.05, -8.97, 33.98], [3.41, -9.44, 33.34], [0.5, -8.35, 31.57], [3.98, -10.21, 31.1], [1.82, -9.56, 29.82], [2.17, -12.99, 40.87], [-7.11, -7.96, 40.11], [-4.78, -8.54, 39.42], [-7.63, -7.19, 37.83], [-4.18, -9.37, 37.1], [-6.49, -8.81, 36.3], [2.2, -12.96, 34.79], [-7.05, -7.91, 33.92], [-4.72, -8.57, 33.23], [-7.77, -7.05, 31.48], [-4.09, -9.27, 30.9], [-6.37, -8.65, 29.95], [-1.3, -8.36, 40.87], [-1.31, -10.74, 40.11], [1.02, -11.32, 39.42], [-1.84, -9.97, 37.83], [1.62, -12.15, 37.1], [-0.7, -11.59, 36.3], [-1.26, -8.36, 34.8], [-1.25, -10.8, 34.01], [1.26, -11.34, 33.18], [-1.89, -9.95, 31.76], [1.88, -11.99, 30.71], [-0.48, -11.93, 31.28], [9.13, -7.43, 40.87], [-0.15, -2.4, 40.11], [2.18, -2.98, 39.42], [-0.68, -1.63, 37.83], [2.78, -3.82, 37.1], [0.46, -3.25, 36.3], [-0.06, -0.05, 34.83], [-0.16, -2.46, 34.0], [2.25, -2.93, 33.39], [-0.95, -1.73, 31.71], [3.01, -3.48, 31.09], [0.58, -3.54, 31.16], [-3.62, -10.21, 40.87], [5.64, -5.18, 40.11], [-1.3, -13.17, 39.42], [5.12, -4.41, 37.83], [-0.7, -14.01, 37.1], [6.26, -6.03, 36.3], [-3.58, -10.19, 34.79], [5.69, -5.19, 34.01], [-1.3, -13.33, 33.38], [5.19, -4.36, 31.69], [8.29, -6.86, 30.97], [6.07, -6.07, 30.17], [6.81, -9.29, 40.87], [-2.47, -4.25, 40.11], [-0.14, -4.83, 39.42], [-2.99, -3.49, 37.83], [0.46, -5.67, 37.1], [-1.86, -5.11, 36.3], [6.8, -9.29, 34.79], [-2.47, -4.34, 33.99], [-0.15, -4.96, 33.42], [-2.98, -3.52, 31.64], [0.24, -5.96, 31.19], [-1.87, -5.3, 30.13], [3.33, -4.65, 40.87], [3.32, -7.03, 40.11], [5.66, -7.61, 39.42], [2.8, -6.27, 37.83], [6.26, -8.45, 37.1], [3.94, -7.89, 36.3], [3.38, -4.61, 34.82], [3.34, -6.98, 34.01], [5.66, -7.66, 33.25], [2.68, -6.01, 31.72], [6.01, -8.45, 30.9], [3.72, -7.79, 30.19]], "relaxed_positions_A": [[-1.34, -3.53, 7.13], [4.83, -9.76, 7.2], [6.15, -8.58, 8.53], [-3.05, -7.55, 8.76], [-0.02, -6.28, 8.48], [-1.38, -5.12, 9.87], [-4.51, -3.84, 10.08], [6.24, -7.48, 11.63], [0.14, -1.45, 11.73], [4.6, -9.96, 13.08], [-1.54, -3.71, 13.14], [1.51, -4.86, 13.19], [0.13, -5.98, 14.53], [-3.04, -7.33, 14.62], [4.69, -11.04, 16.22], [-1.42, -2.27, 16.3], [-0.04, -1.15, 17.64], [0.0, -7.41, 17.69], [-3.13, -6.26, 17.75], [1.68, -5.14, 19.09], [-1.49, -3.78, 19.17], [3.15, -7.49, 20.77], [6.31, -8.85, 20.85], [-1.58, -2.55, 22.19], [-4.63, -3.71, 22.25], [-1.58, -4.86, 22.3], [-2.96, -5.97, 23.65], [0.04, -7.34, 23.7], [-1.35, -3.5, 25.22], [4.86, -9.77, 25.37], [6.23, -8.65, 26.74], [-3.1, -7.28, 26.78], [0.01, -6.3, 26.78], [-1.34, -4.91, 27.91], [-4.52, -3.82, 28.29], [-4.43, -10.94, 7.13], [1.73, -2.34, 7.2], [-6.22, -8.58, 8.53], [3.13, -7.55, 8.76], [6.16, -6.28, 8.48], [4.8, -5.12, 9.87], [1.67, -3.84, 10.08], [-6.13, -7.48, 11.63], [-2.96, -8.86, 11.73], [1.51, -2.55, 13.08], [-4.63, -11.12, 13.14], [-1.58, -12.27, 13.19], [6.31, -5.98, 14.53], [3.15, -7.33, 14.62], [1.6, -3.63, 16.22], [-4.51, -9.68, 16.3], [-3.13, -8.57, 17.64], [6.19, -7.41, 17.69], [3.05, -6.26, 17.75], [-1.42, -12.55, 19.09], [4.69, -3.78, 19.17], [0.05, -0.08, 20.77], [-6.05, -8.85, 20.85], [-4.68, -9.96, 22.19], [1.55, -3.71, 22.25], [4.6, -4.86, 22.3], [3.22, -5.95, 23.66], [6.31, -7.35, 23.7], [-4.53, -11.04, 25.35], [1.75, -2.31, 25.85], [-6.19, -8.61, 27.21], [3.21, -7.51, 26.69], [6.38, -6.38, 26.65], [5.16, -5.32, 28.12], [1.94, -4.36, 28.33], [1.75, -10.94, 7.13], [-1.36, -9.76, 7.2], [-0.04, -8.58, 8.53], [0.04, -0.14, 8.76], [-6.21, -6.28, 8.48], [1.71, -12.54, 9.87], [-1.42, -11.25, 10.08], [0.05, -7.48, 11.63], [3.23, -8.86, 11.73], [-1.58, -9.96, 13.08], [1.55, -11.12, 13.14], [-4.68, -4.86, 13.19], [-6.05, -5.98, 14.53], [0.05, -14.75, 14.62], [-1.49, -11.04, 16.22], [1.68, -9.68, 16.3], [3.05, -8.57, 17.64], [-6.18, -7.41, 17.69], [-0.04, -13.67, 17.75], [-4.51, -5.14, 19.09], [1.6, -11.2, 19.17], [-3.04, -7.49, 20.77], [0.13, -8.85, 20.85], [1.51, -9.96, 22.19], [-1.54, -11.12, 22.25], [1.51, -12.27, 22.3], [0.12, -13.4, 23.61], [-6.24, -7.38, 23.89], [1.51, -11.13, 25.36], [-1.48, -9.64, 25.4], [-0.06, -8.53, 26.73], [-0.05, -0.35, 27.91], [-6.3, -6.32, 27.09], [1.67, -12.47, 28.29], [-1.31, -10.97, 28.36], [4.51, -11.13, 40.87], [-4.78, -6.1, 40.11], [-2.44, -6.68, 39.42], [-5.3, -5.34, 37.83], [-1.84, -7.52, 37.1], [-4.16, -6.96, 36.3], [4.52, -11.08, 34.78], [-4.73, -6.08, 34.01], [-2.43, -6.75, 33.24], [-5.27, -5.35, 31.66], [-1.92, -7.6, 30.96], [-4.15, -6.88, 30.03], [1.03, -6.5, 40.87], [1.02, -8.88, 40.11], [3.35, -9.46, 39.42], [0.5, -8.12, 37.83], [3.95, -10.3, 37.1], [1.64, -9.74, 36.3], [1.1, -6.58, 34.84], [0.96, -9.03, 33.99], [3.35, -9.38, 33.36], [0.5, -8.3, 31.61], [4.02, -10.24, 31.16], [1.83, -9.57, 29.92], [2.19, -12.99, 40.87], [-7.1, -7.95, 40.11], [-4.76, -8.54, 39.42], [-7.62, -7.19, 37.83], [-4.16, -9.37, 37.1], [-6.48, -8.81, 36.3], [2.21, -12.93, 34.8], [-7.03, -7.88, 33.94], [-4.73, -8.54, 33.22], [-7.76, -7.05, 31.51], [-4.13, -9.19, 30.89], [-6.42, -8.7, 30.02], [-1.29, -8.36, 40.87], [-1.3, -10.73, 40.11], [1.03, -11.32, 39.42], [-1.82, -9.97, 37.83], [1.64, -12.15, 37.1], [-0.68, -11.59, 36.3], [-1.28, -8.33, 34.8], [-1.3, -10.8, 34.03], [1.2, -11.36, 33.18], [-1.93, -9.93, 31.76], [1.86, -11.97, 30.72], [-0.52, -11.87, 31.25], [9.14, -7.43, 40.87], [-0.14, -2.4, 40.11], [2.19, -2.98, 39.42], [-0.66, -1.63, 37.83], [2.79, -3.81, 37.1], [0.48, -3.25, 36.3], [-0.06, -0.06, 34.82], [-0.19, -2.49, 33.99], [2.24, -2.9, 33.4], [-0.92, -1.69, 31.68], [3.07, -3.51, 31.12], [0.61, -3.47, 31.2], [-3.61, -10.21, 40.87], [5.66, -5.18, 40.11], [-1.28, -13.17, 39.42], [5.14, -4.41, 37.83], [-0.68, -14.0, 37.1], [6.28, -6.03, 36.3], [-3.62, -10.15, 34.79], [5.74, -5.15, 34.03], [-1.26, -13.31, 33.36], [5.21, -4.4, 31.7], [8.32, -6.83, 30.96], [6.1, -6.06, 30.15], [6.83, -9.28, 40.87], [-2.46, -4.25, 40.11], [-0.13, -4.83, 39.42], [-2.98, -3.48, 37.83], [0.48, -5.67, 37.1], [-1.84, -5.1, 36.3], [6.8, -9.26, 34.79], [-2.46, -4.32, 33.99], [-0.12, -4.96, 33.46], [-2.95, -3.5, 31.65], [0.28, -5.93, 31.22], [-1.8, -5.23, 30.17], [3.35, -4.65, 40.87], [3.34, -7.03, 40.11], [5.67, -7.61, 39.42], [2.82, -6.26, 37.83], [6.27, -8.44, 37.1], [3.96, -7.88, 36.3], [3.38, -4.58, 34.81], [3.43, -6.93, 34.01], [5.7, -7.62, 33.24], [2.72, -6.05, 31.7], [6.02, -8.41, 30.9], [3.71, -7.85, 30.22]], "largest_force_eV_per_A": 0.063}, "run_times": ["structure search with the learned potential PET-MAD and D3 (201 atoms): 301 s on 16 vCPUs (AMD EPYC).", "r²SCAN+rVV10 potentials and edges of a bulk crystal in our DFT code (14 atoms): 18 s on 16 vCPUs (Intel Xeon).", "HSE06 band edges of a bulk crystal in our DFT code (14 atoms): 19 s on 16 vCPUs (AMD EPYC).", "r²SCAN+rVV10 relaxation of a slab in our DFT code, 3 runs (96 to 201 atoms): 125 to 1,116 s each on 16 vCPUs (AMD EPYC).", "r²SCAN+rVV10 single point of a slab in our DFT code (201 atoms): 971 s on 60 vCPUs (Intel Xeon).", "r²SCAN+rVV10 single point of a slab in our DFT code, 2 runs (96 to 105 atoms): 149 to 195 s each on 16 vCPUs (AMD EPYC)."]}